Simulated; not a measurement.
{"series": "Ordered monolayers: R = 12,12,12-trifluorododecyl; R–PO(OH)₂ → RPO₃H* + ½ H₂", "what_changes": "the face", "about": "These values are gathered from the members' own records, and the series may have further members that aren't given here. A pair of members is compared in the methods that have both. The methods disagree on it if two put it in opposite orders, each by more than any stated margin, and it's otherwise too close to tell if one is within that margin. Signs are counted likewise. A percentage is null where the mean size is within the margin. Agreement between methods doesn't show that they're right.", "quantities": [{"quantity": "the energy of the equation, per molecule, in eV", "methods_and_checks": ["Plane-wave PAW DFT in VASP 6.6.1, at 0 K with no vibrations. rev-vdW-DF2 relaxed the structures, and r²SCAN+rVV10, optB88-vdW and BEEF-vdW are single points on those. Each member's value is that of its density nearest to close packing, of up to three, leaving out any so crowded that a sparser layer is over 0.1 eV lower per molecule and lower even per area, and if possible any with an unbound molecule. Its note gives that density, which also moves its values. These calculations missed our marks against measured monolayers, as their changes of work function are off by 69 to 87%, mostly too negative, and their energies are unchecked. A second, harder search of 55 random layers found a packing over 0.1 eV lower for 3 of them, by up to 0.3 eV (16%). It moved their changes of work function, which depend strongly on the packing, by about 0.14 eV (12%) on average, and by up to 1.6 eV."], "members": [{"member": "bare Ag(111)", "note": "At 3.97 molecules per nm².", "rev-vdW-DF2": -2.09, "r²SCAN+rVV10": -2.42, "optB88-vdW": -2.68, "BEEF-vdW": -1.6}, {"member": "bare Al(111)", "note": "At 4.15 molecules per nm². This slab is thin: in single points with six more planes, three layers bound 0.05 to 0.14 eV (3 to 4%) more weakly, and their changes of work function were up to 0.1 eV (8%) more negative.", "rev-vdW-DF2": -3.45, "r²SCAN+rVV10": -3.46, "optB88-vdW": -4.06, "BEEF-vdW": -3.03}, {"member": "bare Au(111)", "note": "At 3.92 molecules per nm².", "rev-vdW-DF2": -1.37, "r²SCAN+rVV10": -1.55, "optB88-vdW": -1.91, "BEEF-vdW": -0.81}, {"member": "bare Co(0001)", "note": "At 3.81 molecules per nm².", "rev-vdW-DF2": -2.56, "r²SCAN+rVV10": -2.85, "optB88-vdW": -3.12, "BEEF-vdW": -1.66}, {"member": "bare Cu(100)", "note": "At 4.51 molecules per nm².", "rev-vdW-DF2": -2.63, "r²SCAN+rVV10": -3.01, "optB88-vdW": -3.22, "BEEF-vdW": -2.01}, {"member": "bare Cu(111)", "note": "At 4.55 molecules per nm².", "rev-vdW-DF2": -2.27, "r²SCAN+rVV10": -2.62, "optB88-vdW": -2.87, "BEEF-vdW": -1.62}, {"member": "bare Ir(111)", "note": "At 4.49 molecules per nm². ", "rev-vdW-DF2": -2.24, "r²SCAN+rVV10": -2.5, "optB88-vdW": -2.77, "BEEF-vdW": -1.61}, {"member": "bare Mo(110)", "note": "At 4.09 molecules per nm².", "rev-vdW-DF2": -3.68, "r²SCAN+rVV10": -3.96, "optB88-vdW": -4.23, "BEEF-vdW": -2.96}, {"member": "bare Ni(111)", "note": "At 3.85 molecules per nm².", "rev-vdW-DF2": -2.28, "r²SCAN+rVV10": -2.8, "optB88-vdW": -2.87, "BEEF-vdW": -1.46}, {"member": "bare NiAl(110)", "note": "At 4.33 molecules per nm².", "rev-vdW-DF2": -3.3, "r²SCAN+rVV10": -3.36, "optB88-vdW": -3.92, "BEEF-vdW": -2.94}, {"member": "bare Pt(111)", "note": "At 4.28 molecules per nm².", "rev-vdW-DF2": -1.76, "r²SCAN+rVV10": -2.0, "optB88-vdW": -2.32, "BEEF-vdW": -1.21}, {"member": "bare Rh(111)", "note": "At 4.02 molecules per nm².", "rev-vdW-DF2": -2.44, "r²SCAN+rVV10": -2.78, "optB88-vdW": -3.01, "BEEF-vdW": -1.78}, {"member": "bare Ru(0001)", "note": "At 3.97 molecules per nm².", "rev-vdW-DF2": -3.02, "r²SCAN+rVV10": -3.36, "optB88-vdW": -3.53, "BEEF-vdW": -2.35}, {"member": "bare RuAl(110)", "note": "At 3.99 molecules per nm².", "rev-vdW-DF2": -2.85, "r²SCAN+rVV10": -2.86, "optB88-vdW": -3.46, "BEEF-vdW": -2.49}, {"member": "bare Ta(110)", "note": "At 4.35 molecules per nm².", "rev-vdW-DF2": -4.0, "r²SCAN+rVV10": -4.24, "optB88-vdW": -4.59, "BEEF-vdW": -3.57}, {"member": "bare TiN(100)", "note": "At 4.48 molecules per nm².", "rev-vdW-DF2": -3.99, "r²SCAN+rVV10": -4.4, "optB88-vdW": -4.66, "BEEF-vdW": -3.37}, {"member": "bare W(110)", "note": "At 4.04 molecules per nm².", "rev-vdW-DF2": -3.65, "r²SCAN+rVV10": -3.89, "optB88-vdW": -4.15, "BEEF-vdW": -3.03}], "agreement": {"margin": 0.1, "all methods": {"on_each_member's_sign": {"agree": 17, "disagree": 0}, "on_each_pair's_order": {"agree": 109, "disagree": 7, "too_close_to_tell": 20}}, "r²SCAN+rVV10 against rev-vdW-DF2": {"on_each_member's_sign": {"agree": 17, "disagree": 0}, "on_each_pair's_order": {"agree": 119, "disagree": 1, "too_close_to_tell": 16}, "mean_difference": -0.264, "mean_absolute_difference_as_percent_of_the_mean_size": 9.4, "mean_absolute_difference_in_changes_between_members_as_percent_of_their_mean_size": 16.9}, "optB88-vdW against rev-vdW-DF2": {"on_each_member's_sign": {"agree": 17, "disagree": 0}, "on_each_pair's_order": {"agree": 127, "disagree": 0, "too_close_to_tell": 9}, "mean_difference": -0.576, "mean_absolute_difference_as_percent_of_the_mean_size": 20.6, "mean_absolute_difference_in_changes_between_members_as_percent_of_their_mean_size": 5.3}, "BEEF-vdW against rev-vdW-DF2": {"on_each_member's_sign": {"agree": 17, "disagree": 0}, "on_each_pair's_order": {"agree": 117, "disagree": 3, "too_close_to_tell": 16}, "mean_difference": 0.593, "mean_absolute_difference_as_percent_of_the_mean_size": 21.2, "mean_absolute_difference_in_changes_between_members_as_percent_of_their_mean_size": 18.7}}}, {"quantity": "the change of work function, in eV", "methods_and_checks": ["Plane-wave PAW DFT in VASP 6.6.1, at 0 K with no vibrations. rev-vdW-DF2 relaxed the structures, and r²SCAN+rVV10, optB88-vdW and BEEF-vdW are single points on those. Each member's value is that of its density nearest to close packing, of up to three, leaving out any so crowded that a sparser layer is over 0.1 eV lower per molecule and lower even per area, and if possible any with an unbound molecule. Its note gives that density, which also moves its values. These calculations missed our marks against measured monolayers, as their changes of work function are off by 69 to 87%, mostly too negative, and their energies are unchecked. A second, harder search of 55 random layers found a packing over 0.1 eV lower for 3 of them, by up to 0.3 eV (16%). It moved their changes of work function, which depend strongly on the packing, by about 0.14 eV (12%) on average, and by up to 1.6 eV."], "members": [{"member": "bare Ag(111)", "note": "At 3.97 molecules per nm².", "rev-vdW-DF2": 0.63, "r²SCAN+rVV10": 0.69, "optB88-vdW": 0.66, "BEEF-vdW": 0.83}, {"member": "bare Al(111)", "note": "At 4.15 molecules per nm². This slab is thin: in single points with six more planes, three layers bound 0.05 to 0.14 eV (3 to 4%) more weakly, and their changes of work function were up to 0.1 eV (8%) more negative.", "rev-vdW-DF2": -0.28, "r²SCAN+rVV10": -0.39, "optB88-vdW": -0.24, "BEEF-vdW": -0.2}, {"member": "bare Au(111)", "note": "At 3.92 molecules per nm².", "rev-vdW-DF2": 0.49, "r²SCAN+rVV10": 0.65, "optB88-vdW": 0.53, "BEEF-vdW": 0.72}, {"member": "bare Co(0001)", "note": "At 3.81 molecules per nm².", "rev-vdW-DF2": -0.17, "r²SCAN+rVV10": -0.24, "optB88-vdW": -0.12, "BEEF-vdW": -0.01}, {"member": "bare Cu(100)", "note": "At 4.51 molecules per nm².", "rev-vdW-DF2": 0.68, "r²SCAN+rVV10": 0.67, "optB88-vdW": 0.73, "BEEF-vdW": 0.87}, {"member": "bare Cu(111)", "note": "At 4.55 molecules per nm².", "rev-vdW-DF2": -0.11, "r²SCAN+rVV10": -0.14, "optB88-vdW": -0.07, "BEEF-vdW": 0.08}, {"member": "bare Ir(111)", "note": "At 4.49 molecules per nm². ", "rev-vdW-DF2": -0.37, "r²SCAN+rVV10": -0.32, "optB88-vdW": -0.3, "BEEF-vdW": -0.17}, {"member": "bare Mo(110)", "note": "At 4.09 molecules per nm².", "rev-vdW-DF2": -0.5, "r²SCAN+rVV10": -0.57, "optB88-vdW": -0.47, "BEEF-vdW": -0.36}, {"member": "bare Ni(111)", "note": "At 3.85 molecules per nm².", "rev-vdW-DF2": 0.27, "r²SCAN+rVV10": 0.35, "optB88-vdW": 0.32, "BEEF-vdW": 0.44}, {"member": "bare NiAl(110)", "note": "At 4.33 molecules per nm².", "rev-vdW-DF2": -0.19, "r²SCAN+rVV10": -0.29, "optB88-vdW": -0.17, "BEEF-vdW": -0.12}, {"member": "bare Pt(111)", "note": "At 4.28 molecules per nm².", "rev-vdW-DF2": -0.21, "r²SCAN+rVV10": -0.15, "optB88-vdW": -0.16, "BEEF-vdW": 0.0}, {"member": "bare Rh(111)", "note": "At 4.02 molecules per nm².", "rev-vdW-DF2": -0.7, "r²SCAN+rVV10": -0.61, "optB88-vdW": -0.66, "BEEF-vdW": -0.49}, {"member": "bare Ru(0001)", "note": "At 3.97 molecules per nm².", "rev-vdW-DF2": -1.51, "r²SCAN+rVV10": -1.48, "optB88-vdW": -1.46, "BEEF-vdW": -1.29}, {"member": "bare RuAl(110)", "note": "At 3.99 molecules per nm².", "rev-vdW-DF2": -0.54, "r²SCAN+rVV10": -0.65, "optB88-vdW": -0.52, "BEEF-vdW": -0.47}, {"member": "bare Ta(110)", "note": "At 4.35 molecules per nm².", "rev-vdW-DF2": -0.71, "r²SCAN+rVV10": -0.9, "optB88-vdW": -0.67, "BEEF-vdW": -0.62}, {"member": "bare TiN(100)", "note": "At 4.48 molecules per nm².", "rev-vdW-DF2": 2.28, "r²SCAN+rVV10": 2.46, "optB88-vdW": 2.34, "BEEF-vdW": 2.44}, {"member": "bare W(110)", "note": "At 4.04 molecules per nm².", "rev-vdW-DF2": -1.82, "r²SCAN+rVV10": -1.92, "optB88-vdW": -1.78, "BEEF-vdW": -1.7}], "agreement": {"margin": 0.3, "all methods": {"on_each_member's_sign": {"agree": 10, "disagree": 0, "too_close_to_tell": 7}, "on_each_pair's_order": {"agree": 103, "disagree": 0, "too_close_to_tell": 33}}, "r²SCAN+rVV10 against rev-vdW-DF2": {"on_each_member's_sign": {"agree": 11, "disagree": 0, "too_close_to_tell": 6}, "on_each_pair's_order": {"agree": 103, "disagree": 0, "too_close_to_tell": 33}, "mean_difference": -0.00471, "mean_absolute_difference_as_percent_of_the_mean_size": 13.1, "mean_absolute_difference_in_changes_between_members_as_percent_of_their_mean_size": 12.4}, "optB88-vdW against rev-vdW-DF2": {"on_each_member's_sign": {"agree": 10, "disagree": 0, "too_close_to_tell": 7}, "on_each_pair's_order": {"agree": 105, "disagree": 0, "too_close_to_tell": 31}, "mean_difference": 0.0424, "mean_absolute_difference_as_percent_of_the_mean_size": 6.3, "mean_absolute_difference_in_changes_between_members_as_percent_of_their_mean_size": 1.5}, "BEEF-vdW against rev-vdW-DF2": {"on_each_member's_sign": {"agree": 10, "disagree": 0, "too_close_to_tell": 7}, "on_each_pair's_order": {"agree": 104, "disagree": 0, "too_close_to_tell": 32}, "mean_difference": 0.159, "mean_absolute_difference_as_percent_of_the_mean_size": 23.6, "mean_absolute_difference_in_changes_between_members_as_percent_of_their_mean_size": 6.4}}}]}